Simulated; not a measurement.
{"material": "amorphous Si₆₄Y₃₆ oxynitride with 40% N", "family": "silicate, aluminate and oxynitride glasses", "design": {"Al": 0, "Mg": 0, "Sr": 0, "La": 0, "Y": 36, "Sc": 0, "Ta": 0, "Ti": 0, "nitrogen": 40}, "nominal_atomic_percent": {"Si": 25.43, "Y": 14.3, "O": 36.16, "N": 24.11}, "method": "One small cell of this glass, which a learned potential quenched from the melt. r²SCAN in the DFT code relaxed the atoms without spin, in a cell whose volume the potential had set, and HSE06 was run on the result. A gap lies between a cell's highest filled and lowest empty levels at Γ, so tail and defect states count. The formation energy is from the elements' crystals and O₂ and N₂ molecules, with no correction. The quench is many orders of magnitude faster than any real melt's, and the glass has no hydrogen or pores, so a deposited film may be denser or lighter. This composition may crystallise, unmix or lose nitrogen when it is really melted.", "check_against_measurements": "None of these values has been checked against measurements.", "atoms_in_the_cell": {"N": 20, "O": 30, "Si": 21, "Y": 12}, "shows_crystalline_order": false, "formation_energy_ev_per_atom": -2.426, "r2scan_gap_ev": 3.493, "hse06_gap_ev": 4.363, "relaxation": {"converged": true, "steps": 9, "energy_change_ev": -0.154, "largest_force_left_ev_per_angstrom": 0.037}, "structure_from_the_learned_potential": {"cubic_cell_side_angstrom": 10.236, "positions_angstrom": {"N": [[6.77, 9.049, 1.782], [1.424, 9.133, 8.847], [10.209, 6.735, 9.149], [4.39, 7.563, 1.93], [5.806, 6.464, 0.344], [5.902, 3.641, 0.191], [9.737, 7.486, 1.675], [8.324, 5.31, 0.449], [0.608, 7.311, 6.678], [7.449, 0.42, 9.656], [2.031, 1.023, 0.167], [6.338, 1.413, 1.982], [4.761, 10.15, 0.044], [7.294, 10.176, 5.394], [2.056, 7.006, 2.739], [2.059, 1.442, 7.509], [8.245, 7.578, 5.462], [4.296, 5.881, 4.345], [0.321, 4.791, 1.957], [1.33, 3.907, 8.962]], "O": [[9.238, 5.066, 6.147], [3.785, 3.623, 7.633], [9.106, 9.148, 7.945], [9.83, 1.748, 4.954], [5.452, 3.618, 3.093], [0.118, 9.734, 3.396], [2.925, 9.791, 2.178], [6.045, 3.496, 5.709], [9.074, 2.826, 0.532], [4.021, 1.641, 5.3], [1.809, 0.346, 5.076], [3.48, 5.114, 1.495], [1.707, 3.888, 6.263], [9.401, 0.269, 1.131], [6.962, 5.021, 8.463], [1.09, 2.041, 2.97], [3.557, 8.485, 4.446], [7.963, 7.875, 9.869], [5.743, 7.735, 5.572], [3.279, 6.802, 9.621], [3.815, 9.792, 6.85], [2.358, 4.308, 3.619], [8.338, 3.956, 3.061], [10.036, 1.196, 8.947], [8.117, 2.633, 7.658], [6.999, 6.758, 2.869], [3.643, 6.946, 6.833], [6.606, 8.764, 7.741], [3.875, 2.172, 1.499], [10.141, 6.259, 4.15]], "Si": [[4.143, 6.4, 0.673], [7.737, 9.12, 8.894], [3.229, 8.303, 2.886], [2.167, 3.149, 7.715], [9.121, 6.851, 0.202], [2.958, 0.705, 6.164], [6.692, 5.1, 10.088], [3.147, 5.621, 3.093], [8.92, 1.249, 10.216], [3.51, 0.636, 0.892], [0.437, 6.393, 2.57], [5.483, 2.828, 1.626], [6.113, 7.527, 1.741], [7.028, 8.616, 6.043], [0.229, 8.115, 8.125], [9.612, 6.651, 5.734], [0.679, 0.882, 4.033], [6.299, 0.145, 0.863], [4.224, 7.267, 5.351], [8.998, 4.181, 1.575], [1.408, 0.602, 8.886]], "Y": [[6.792, 5.131, 4.288], [6.013, 3.136, 8.021], [8.371, 8.696, 3.334], [9.238, 4.408, 8.336], [3.823, 3.845, 5.32], [0.25, 3.861, 4.354], [4.195, 8.641, 8.5], [2.013, 5.949, 8.004], [1.845, 3.25, 1.111], [6.092, 1.579, 4.308], [0.849, 9.327, 1.231], [8.933, 0.955, 6.732]]}}, "structure_relaxed_by_dft": {"cubic_cell_side_angstrom": 10.236, "positions_angstrom": {"N": [[6.783, 9.033, 1.789], [1.338, 9.138, 8.884], [10.148, 6.71, 9.059], [4.394, 7.553, 1.956], [5.789, 6.481, 0.316], [5.922, 3.632, 0.23], [9.759, 7.477, 1.635], [8.311, 5.314, 0.429], [0.621, 7.389, 6.626], [7.472, 0.429, 9.701], [2.029, 1.018, 0.164], [6.335, 1.413, 2.026], [4.783, 10.152, 0.048], [7.337, 10.182, 5.447], [2.057, 7.005, 2.735], [2.019, 1.435, 7.501], [8.202, 7.52, 5.472], [4.315, 5.904, 4.35], [0.308, 4.774, 1.956], [1.332, 3.925, 8.937]], "O": [[9.343, 5.074, 6.158], [3.794, 3.555, 7.627], [9.074, 9.162, 7.907], [9.856, 1.759, 4.945], [5.402, 3.58, 3.129], [0.12, 9.722, 3.417], [2.922, 9.786, 2.158], [6.065, 3.481, 5.711], [9.066, 2.827, 0.545], [4.023, 1.599, 5.337], [1.798, 0.345, 5.088], [3.501, 5.12, 1.485], [1.743, 3.865, 6.232], [9.432, 0.306, 1.18], [6.928, 4.998, 8.46], [1.128, 2.026, 2.973], [3.533, 8.501, 4.441], [7.979, 7.91, 9.883], [5.707, 7.85, 5.58], [3.242, 6.846, 9.64], [3.783, 9.778, 6.9], [2.375, 4.335, 3.603], [8.314, 3.957, 3.047], [10.012, 1.196, 8.959], [8.122, 2.638, 7.633], [6.981, 6.721, 2.84], [3.657, 6.946, 6.834], [6.597, 8.758, 7.784], [3.879, 2.169, 1.477], [10.114, 6.281, 4.118]], "Si": [[4.126, 6.43, 0.676], [7.753, 9.148, 8.905], [3.219, 8.316, 2.877], [2.167, 3.144, 7.699], [9.126, 6.851, 0.172], [2.941, 0.681, 6.181], [6.667, 5.093, 10.088], [3.177, 5.647, 3.081], [8.939, 1.248, 0.013], [3.516, 0.64, 0.873], [0.446, 6.389, 2.552], [5.476, 2.825, 1.654], [6.106, 7.522, 1.733], [7.048, 8.62, 6.067], [0.201, 8.129, 8.083], [9.633, 6.67, 5.721], [0.688, 0.873, 4.023], [6.306, 0.147, 0.895], [4.219, 7.299, 5.348], [8.979, 4.186, 1.566], [1.384, 0.601, 8.887]], "Y": [[6.772, 5.133, 4.276], [6.007, 3.093, 8.015], [8.388, 8.644, 3.317], [9.214, 4.41, 8.35], [3.83, 3.815, 5.305], [0.264, 3.866, 4.346], [4.285, 8.588, 8.486], [1.99, 5.969, 8.008], [1.847, 3.245, 1.107], [6.097, 1.551, 4.357], [0.862, 9.343, 1.21], [8.994, 0.961, 6.734]]}}, "run_times": ["a learned potential's quench at 7 K/ps in LAMMPS, 4 melts to a run, 4 runs (400 to 403 atoms): 4,928 to 5,048 s each on 4 vCPUs (AMD EPYC).", "a learned potential's quench of 6 small cells in LAMMPS (78 atoms): 287 s on 4 vCPUs (AMD EPYC).", "r²SCAN relaxation, 6 runs (78 to 83 atoms): 33 to 66 s each on 16 vCPUs (AMD EPYC).", "r²SCAN single point, 6 runs (78 to 83 atoms): 8 to 13 s each on 16 vCPUs (AMD EPYC, Intel Xeon).", "HSE06 single point, 6 runs (78 to 83 atoms): 14 to 24 s each on 16 vCPUs (AMD EPYC, Intel Xeon)."]}